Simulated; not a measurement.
{"material": "P-31m BaSb₂O₆(10-12) on I-43d Bi₄Ge₃O₁₂(100)", "family": "junctions of semiconductors and insulators", "design": {"substrate": "Bi4Ge3O12", "film": "BaSb2O6", "fit": 1}, "method": "One abrupt interface between two stoichiometric slabs in vacuum, at 0 K, with the film strained to the substrate. Indices are on the axes of each space group's standard setting. Each crystal was relaxed beforehand in r²SCAN+rVV10 in VASP. The learned potential PET-MAD ranked its faces and endings, and with D3 chose the arrangement, and but for magnetic metals and some other magnets set the film's thinning and inner displacements and each slab's far face, which DFT holds as they are. r²SCAN+rVV10 in our DFT code (PAW, 480 eV, dipole correction) relaxed up to 6 Å on each side of the interface, and the same atoms of each slab alone, for up to three pairs of endings. The values are those of the pair with the highest work of separation less the cost of its two cuts, which is the potential's less what the bare slabs gain in DFT. Band edges are those of the unstrained bulk crystals in HSE06, plus any spin–orbit shift from r²SCAN in VASP, lined up by the atoms' potentials in each slab's middle, and followed to the interface along any field there.", "check_against_measurements": {"summary": "The valence offsets were compared with published measurements on 103 pairs, whatever face was measured, and the conduction offsets on 40, many of them derived from measured gaps. They were 0.91 and 0.93 eV off (root mean square). Half of the valence offsets were within 0.38 eV, but 19 missed by over 1 eV, and the worst by 3.9 eV. Sorted afterwards, those with a face that is said to be made neutral by a partly filled plane, or with a warning of a field, did no better than predicting no change, and those with a gap of over 6 eV were about 1.2 eV off. The work and the dipole are unchecked. About a fifth of the library was added after this comparison: most of its magnets, ordered alloys and semimetals, every crystal of over 24 atoms, and those with Pr, Nd or a noble gas.", "properties": {"valence offset": {"bar": "missed, with a mean error in a change of 0.92 eV, against a bar of 0.35 and 1.76 for predicting no change", "least_change_taken_as_resolved": "0.95 eV"}, "conduction offset": {"bar": "missed, with a mean error in a change of 0.70 eV, against a bar of 0.35 and 1.42 for predicting no change", "least_change_taken_as_resolved": "0.95 eV"}}}, "warnings": ["Only those faces of Bi₄Ge₃O₁₂ that have small cells were tried, so it may have one of lower energy.", "Nothing tests how far the two crystals would react in time, or whether this interface could be grown. Other faces, endings or oxygen contents can give very different values."], "caution": "Some of these results are doubtful; see the notes after them.", "substrate": {"formula": "Bi4Ge3O12", "space_group": "I-43d", "lattice_lengths_A": [10.468, 10.468, 10.468], "face": "(100)", "cells_in_the_ending": 1, "outer_planes_before_relaxing": "O, Ge at 1.3 Å, O₂ at 1.7 Å, Bi₂O₂ at 2.1 Å (the cut goes through a plane of GeO₄, and leaves it partly filled, with O)", "on_the_relaxed_bare_face": "each element's outermost atom lies at a depth of 0.0 Å for O, 1.6 Å for Ge and 2.7 Å for Bi", "r2scan_rvv10_gap_without_spin_orbit_coupling_eV": 4.15, "spin_orbit_coupling_included": true, "bare_ionisation_energy_eV": 8.34}, "film": {"formula": "BaSb2O6", "space_group": "P-31m", "lattice_lengths_A": [5.313, 5.313, 5.758], "face": "(10-12)", "cells_in_the_ending": 1, "outer_planes_before_relaxing": "SbO, O at 0.4 Å, BaO₂ at 1.0 Å, SbO at 1.6 Å", "on_the_relaxed_bare_face": "each element's outermost atom lies at a depth of 0.0 Å for O, 0.9 Å for Sb and 1.5 Å for Ba", "note": "The lattice lengths are the unstrained crystal's, and the bare levels the strained film's.", "r2scan_rvv10_gap_without_spin_orbit_coupling_eV": 3.77, "spin_orbit_coupling_included": true, "bare_ionisation_energy_eV": 8.84}, "fit": "2 cells of BaSb₂O₆(10-12) on 1 of Bi₄Ge₃O₁₂(100), with [1-210] along [001], in 109.6 Å² and 277 atoms; the film is strained by −1.5% and −3.6% in the plane and +3.2% along its normal", "values": {"valence_offset_eV": -0.44, "work_of_separation_J_per_m2": 1.34, "shortest_distance_across_A": 1.76, "interface_dipole_eV": 0.06, "alignment": "staggered (type II), with the lower conduction edge in BaSb₂O₆ and the higher valence edge in Bi₄Ge₃O₁₂"}, "standard_errors": {}, "definitions": {"valence_offset_eV": "The film's valence edge less the substrate's.", "work_of_separation_J_per_m2": "The energy to part the interface into two relaxed slabs, with the film still strained.", "shortest_distance_across_A": "The shortest distance between an atom of the substrate and one of the film.", "interface_dipole_eV": "How far joining raises the film's levels against the substrate's, from where a common vacuum level puts them."}, "search": ["the learned potential PET-MAD, with D3's dispersion, relaxed 64 placings, and has a work of separation of 1.34 J/m² for this one", "Bi₄Ge₃O₁₂ ends, before relaxing and in one cell of its face, in O, Ge at 1.3 Å, O₂ at 1.7 Å, Bi₂O₂ at 2.1 Å (the cut goes through a plane of GeO₄, and leaves it partly filled, with O)", "BaSb₂O₆ ends, before relaxing and in one cell of its face, in SbO, O at 0.4 Å, BaO₂ at 1.0 Å, SbO at 1.6 Å"], "bonding": "shortest distance across 1.76 Å (O–Ge, the film's atom first); contacts within 1.17 times their covalent radii and 0.7 Å of both atoms' shortest: O–Ge 1.8 per nm² at 1.76–1.90 Å, Sb–O 2.7 per nm² at 2.01–2.03 Å, O–Bi 2.7 per nm² at 2.20–2.48 Å, Ba–O 3.7 per nm² at 2.62–3.07 Å", "structure": {"cell_A": [[10.468, 0.0, 0.0], [0.0, 10.468, 0.0], [0.0, 0.0, 53.76]], "symbols": "O Ge O O O O Bi Bi Ge O O O Bi Bi O O O O Ge Ge O O O O Bi Bi Ge O O O O Bi Bi O O O O Ge Ge O O O O Bi Bi Ge O O O O Bi Bi O O O O Ge Ge O O O O Bi Bi Ge O O O O Bi Bi O O O O Ge Ge O O O O Bi Bi Ge O O O O Bi Bi O O O O Ge Ge O O O O Bi Bi Ge O O O O Bi Bi O O O O Ge Ge O O O O Bi Bi Ge O O O Bi Bi O O O O Ge O O Sb O O Ba O O Sb O O Sb O O Ba O O Sb O O Sb O O Ba O O Sb O O Sb O O Ba O O Sb O O Sb O O Ba O O Sb O O Sb O O Ba O O Sb O O Sb O O Ba O O Sb O O Sb O O Ba O O Sb O O Sb O O Ba O O Sb O O Sb O O Ba O O Sb O O Sb O O Ba O O Sb O O Sb O O Ba O O Sb O O Sb O O Ba O O Sb O O Sb O O Ba O O Sb O O Sb O O Ba O O Sb O O Sb O O Ba O O Sb O", "substrate_atoms": 133, "positions_from_the_learned_potential_A": [[9.67, 2.54, 6.59], [9.35, 2.39, 8.18], [1.53, 1.19, 9.18], [3.26, 8.94, 8.74], [7.12, 9.29, 9.65], [8.3, 1.27, 8.98], [9.12, 9.41, 9.22], [6.04, 0.76, 9.23], [2.52, 10.26, 9.61], [10.04, 3.36, 9.48], [5.94, 2.96, 9.56], [9.26, 7.38, 9.87], [1.59, 3.17, 10.15], [3.13, 7.12, 10.22], [4.11, 5.18, 9.95], [1.28, 5.75, 10.21], [1.41, 9.27, 10.58], [3.94, 0.55, 10.43], [10.34, 6.53, 10.91], [5.18, 4.01, 10.69], [9.27, 10.02, 11.26], [6.51, 0.93, 11.35], [9.12, 5.56, 11.75], [6.5, 4.78, 11.61], [7.01, 6.95, 11.72], [8.54, 3.48, 11.71], [7.82, 0.04, 12.13], [0.58, 7.41, 12.28], [4.26, 3.14, 11.97], [0.4, 3.26, 12.07], [4.77, 7.24, 12.07], [4.32, 0.97, 12.52], [0.82, 9.57, 12.6], [2.17, 1.36, 12.59], [2.98, 9.21, 12.85], [7.2, 9.11, 13.0], [8.5, 1.34, 13.1], [3.91, 7.88, 13.47], [1.31, 2.62, 13.45], [7.11, 6.54, 13.85], [8.59, 3.93, 13.85], [2.21, 3.93, 14.19], [3.02, 6.54, 14.19], [4.36, 4.36, 14.33], [0.88, 6.11, 14.33], [7.85, 5.23, 14.76], [4.83, 8.59, 14.76], [0.4, 1.87, 14.76], [0.74, 8.25, 14.76], [4.49, 2.21, 14.76], [6.97, 8.73, 15.19], [8.73, 1.74, 15.19], [9.16, 10.07, 15.32], [6.54, 0.4, 15.32], [6.54, 4.49, 15.66], [9.16, 5.98, 15.66], [5.23, 1.31, 16.07], [0.0, 9.16, 16.07], [3.93, 4.49, 16.47], [1.31, 5.98, 16.47], [3.93, 0.4, 16.81], [1.31, 10.07, 16.81], [1.74, 1.74, 16.94], [3.49, 8.73, 16.94], [2.62, 5.23, 17.38], [5.98, 2.21, 17.38], [9.73, 8.25, 17.38], [5.64, 8.59, 17.38], [10.07, 1.87, 17.38], [9.59, 6.11, 17.81], [6.11, 4.36, 17.81], [7.45, 6.54, 17.94], [8.25, 3.93, 17.94], [1.87, 3.93, 18.28], [3.36, 6.54, 18.28], [9.16, 2.62, 18.68], [6.54, 7.85, 18.68], [1.87, 1.31, 19.09], [3.36, 9.16, 19.09], [7.45, 9.16, 19.43], [8.25, 1.31, 19.43], [9.59, 9.59, 19.56], [6.11, 0.88, 19.56], [2.62, 10.47, 19.99], [10.07, 3.36, 19.99], [5.64, 7.11, 19.99], [5.98, 3.02, 19.99], [9.73, 7.45, 19.99], [1.74, 3.49, 20.42], [3.49, 6.97, 20.42], [3.93, 4.83, 20.56], [1.31, 5.64, 20.56], [1.32, 9.72, 20.89], [3.93, 0.75, 20.89], [10.44, 6.5, 21.29], [5.23, 3.91, 21.3], [9.11, 9.64, 21.7], [6.54, 0.75, 21.68], [9.06, 5.56, 21.84], [6.32, 4.94, 22.22], [7.09, 7.16, 22.26], [8.77, 3.41, 22.1], [7.82, 10.42, 22.6], [0.71, 7.34, 22.63], [4.5, 2.97, 22.58], [0.41, 3.41, 22.62], [5.08, 7.02, 23.4], [4.36, 0.83, 22.97], [1.02, 9.46, 23.1], [2.23, 1.3, 23.27], [3.25, 9.01, 22.88], [6.96, 9.18, 23.47], [8.58, 1.22, 23.52], [3.72, 8.03, 24.33], [1.35, 2.66, 23.96], [8.1, 6.83, 24.14], [8.11, 3.81, 24.15], [2.34, 3.96, 24.62], [3.6, 6.42, 25.26], [4.95, 4.98, 24.35], [1.18, 5.86, 24.92], [8.14, 5.32, 25.04], [4.57, 9.3, 25.32], [0.28, 2.02, 25.14], [1.95, 8.24, 24.89], [6.88, 8.34, 25.8], [8.71, 1.91, 25.61], [10.18, 8.98, 25.89], [7.81, 10.26, 26.28], [6.55, 5.43, 25.84], [9.63, 5.25, 25.91], [1.2, 8.39, 26.69], [1.46, 6.65, 26.96], [6.1, 5.78, 46.79], [6.53, 7.6, 46.28], [7.52, 8.9, 47.17], [8.39, 3.99, 45.94], [6.72, 0.57, 45.67], [5.24, 8.63, 45.41], [5.79, 3.08, 45.34], [6.8, 4.81, 45.14], [7.47, 6.71, 44.82], [8.81, 1.6, 44.32], [4.16, 3.53, 44.29], [5.19, 5.22, 44.07], [5.84, 0.27, 43.28], [4.2, 7.45, 43.24], [7.78, 4.32, 43.44], [8.42, 9.82, 42.71], [9.43, 1.06, 42.49], [4.8, 2.93, 42.47], [6.2, 8.37, 41.73], [6.81, 10.24, 41.62], [7.82, 1.46, 41.42], [8.44, 6.94, 40.78], [6.81, 3.75, 40.79], [5.19, 0.57, 40.8], [5.81, 6.05, 40.17], [6.82, 7.74, 39.95], [7.44, 9.62, 39.85], [8.81, 4.6, 39.22], [4.19, 6.48, 39.11], [5.2, 8.17, 38.9], [5.82, 3.17, 38.26], [4.2, 10.46, 38.27], [7.81, 7.28, 38.29], [8.43, 2.29, 37.65], [9.44, 3.97, 37.43], [4.82, 5.86, 37.33], [6.2, 0.84, 36.7], [6.81, 2.72, 36.59], [7.82, 4.41, 36.38], [8.44, 9.88, 35.74], [6.81, 6.7, 35.75], [5.19, 3.52, 35.77], [5.81, 8.99, 35.14], [6.82, 0.21, 34.92], [7.44, 2.09, 34.82], [8.81, 7.54, 34.18], [4.19, 9.42, 34.08], [5.2, 0.65, 33.86], [5.82, 6.12, 33.22], [4.2, 2.94, 33.23], [7.81, 10.23, 33.25], [8.43, 5.23, 32.6], [9.45, 6.93, 32.4], [4.79, 8.8, 32.29], [6.16, 3.8, 31.59], [6.82, 5.66, 31.54], [7.84, 7.35, 31.32], [8.44, 2.4, 30.74], [6.49, 9.37, 30.36], [5.21, 6.51, 30.71], [5.89, 1.44, 30.01], [6.85, 3.16, 29.82], [7.43, 5.06, 29.74], [8.67, 10.38, 29.3], [4.25, 1.83, 28.98], [5.2, 3.57, 28.76], [5.29, 8.35, 27.75], [4.14, 5.88, 28.24], [7.89, 2.65, 28.21], [8.09, 8.01, 27.64], [9.22, 9.58, 27.55], [4.82, 1.15, 27.12], [0.86, 5.78, 46.79], [1.3, 7.6, 46.28], [2.28, 8.9, 47.17], [3.15, 3.99, 45.94], [1.48, 0.57, 45.67], [0.01, 8.63, 45.41], [0.56, 3.08, 45.34], [1.57, 4.81, 45.14], [2.23, 6.71, 44.82], [3.58, 1.6, 44.32], [9.39, 3.53, 44.29], [10.42, 5.22, 44.07], [0.6, 0.27, 43.28], [9.44, 7.45, 43.24], [2.54, 4.32, 43.44], [3.19, 9.82, 42.71], [4.2, 1.06, 42.49], [10.03, 2.93, 42.47], [0.97, 8.37, 41.73], [1.58, 10.24, 41.62], [2.58, 1.46, 41.42], [3.21, 6.94, 40.78], [1.58, 3.75, 40.79], [10.42, 0.57, 40.8], [0.58, 6.05, 40.17], [1.59, 7.74, 39.95], [2.2, 9.62, 39.85], [3.58, 4.6, 39.22], [9.43, 6.48, 39.11], [10.43, 8.17, 38.9], [0.59, 3.17, 38.26], [9.43, 10.46, 38.27], [2.57, 7.28, 38.29], [3.2, 2.29, 37.65], [4.21, 3.97, 37.43], [10.05, 5.86, 37.33], [0.96, 0.84, 36.7], [1.58, 2.72, 36.59], [2.58, 4.41, 36.38], [3.21, 9.88, 35.74], [1.58, 6.7, 35.75], [10.42, 3.52, 35.77], [0.58, 8.99, 35.14], [1.59, 0.21, 34.92], [2.2, 2.09, 34.82], [3.58, 7.54, 34.18], [9.43, 9.42, 34.08], [10.43, 0.65, 33.86], [0.59, 6.12, 33.22], [9.43, 2.94, 33.23], [2.57, 10.23, 33.25], [3.21, 5.22, 32.65], [4.2, 6.91, 32.41], [10.12, 8.78, 32.32], [1.03, 3.71, 31.68], [1.59, 5.6, 31.58], [2.61, 7.29, 31.3], [3.25, 2.22, 30.69], [1.63, 9.6, 30.69], [10.47, 6.44, 30.77], [0.58, 1.37, 30.18], [1.63, 3.05, 29.87], [2.24, 4.96, 29.8], [3.89, 10.32, 29.18], [9.42, 1.78, 29.13], [10.45, 3.47, 28.88], [0.3, 8.64, 28.35], [9.59, 5.95, 28.42], [2.61, 2.59, 28.22], [2.32, 9.69, 27.1], [4.19, 9.81, 27.25], [9.99, 0.97, 27.4]], "relaxed_positions_A": [[9.67, 2.54, 6.59], [9.35, 2.39, 8.18], [1.53, 1.19, 9.18], [3.26, 8.94, 8.74], [7.12, 9.29, 9.65], [8.3, 1.27, 8.98], [9.12, 9.41, 9.22], [6.04, 0.76, 9.23], [2.52, 10.26, 9.61], [10.04, 3.36, 9.48], [5.94, 2.96, 9.56], [9.26, 7.38, 9.87], [1.59, 3.17, 10.15], [3.13, 7.12, 10.22], [4.11, 5.18, 9.95], [1.28, 5.75, 10.21], [1.41, 9.27, 10.58], [3.94, 0.55, 10.43], [10.34, 6.53, 10.91], [5.18, 4.01, 10.69], [9.27, 10.02, 11.26], [6.51, 0.93, 11.35], [9.12, 5.56, 11.75], [6.5, 4.78, 11.61], [7.01, 6.95, 11.72], [8.54, 3.48, 11.71], [7.82, 0.04, 12.13], [0.58, 7.41, 12.28], [4.26, 3.14, 11.97], [0.4, 3.26, 12.07], [4.77, 7.24, 12.07], [4.32, 0.97, 12.52], [0.82, 9.57, 12.6], [2.17, 1.36, 12.59], [2.98, 9.21, 12.85], [7.2, 9.11, 13.0], [8.5, 1.34, 13.1], [3.91, 7.88, 13.47], [1.31, 2.62, 13.45], [7.11, 6.54, 13.85], [8.59, 3.93, 13.85], [2.21, 3.93, 14.19], [3.02, 6.54, 14.19], [4.36, 4.36, 14.33], [0.88, 6.11, 14.33], [7.85, 5.23, 14.76], [4.83, 8.59, 14.76], [0.4, 1.87, 14.76], [0.74, 8.25, 14.76], [4.49, 2.21, 14.76], [6.97, 8.73, 15.19], [8.73, 1.74, 15.19], [9.16, 10.07, 15.32], [6.54, 0.4, 15.32], [6.54, 4.49, 15.66], [9.16, 5.98, 15.66], [5.23, 1.31, 16.07], [0.0, 9.16, 16.07], [3.93, 4.49, 16.47], [1.31, 5.98, 16.47], [3.93, 0.4, 16.81], [1.31, 10.07, 16.81], [1.74, 1.74, 16.94], [3.49, 8.73, 16.94], [2.62, 5.23, 17.38], [5.98, 2.21, 17.38], [9.73, 8.25, 17.38], [5.64, 8.59, 17.38], [10.07, 1.87, 17.38], [9.59, 6.11, 17.81], [6.11, 4.36, 17.81], [7.45, 6.54, 17.94], [8.25, 3.93, 17.94], [1.87, 3.93, 18.28], [3.36, 6.54, 18.28], [9.16, 2.62, 18.68], [6.54, 7.85, 18.68], [1.87, 1.31, 19.09], [3.36, 9.16, 19.09], [7.45, 9.16, 19.43], [8.25, 1.31, 19.43], [9.59, 9.59, 19.56], [6.11, 0.88, 19.56], [2.62, 10.47, 19.99], [10.07, 3.36, 19.99], [5.64, 7.11, 19.99], [5.98, 3.02, 19.99], [9.73, 7.45, 19.99], [1.74, 3.49, 20.42], [3.49, 6.97, 20.42], [3.93, 4.83, 20.56], [1.31, 5.64, 20.56], [1.32, 9.73, 20.9], [3.92, 0.75, 20.89], [10.44, 6.51, 21.29], [5.23, 3.91, 21.3], [9.1, 9.63, 21.69], [6.54, 0.77, 21.68], [9.07, 5.55, 21.84], [6.33, 4.95, 22.22], [7.08, 7.17, 22.25], [8.76, 3.41, 22.1], [7.82, 10.42, 22.59], [0.7, 7.36, 22.63], [4.52, 2.98, 22.59], [0.4, 3.44, 22.64], [5.07, 7.04, 23.39], [4.35, 0.84, 22.97], [1.01, 9.46, 23.09], [2.24, 1.32, 23.25], [3.24, 9.01, 22.89], [6.94, 9.18, 23.45], [8.6, 1.2, 23.52], [3.71, 8.05, 24.35], [1.34, 2.66, 23.96], [8.09, 6.83, 24.13], [8.08, 3.8, 24.13], [2.33, 3.97, 24.63], [3.62, 6.45, 25.29], [4.96, 5.02, 24.35], [1.17, 5.85, 24.9], [8.14, 5.31, 25.01], [4.55, 9.32, 25.34], [0.28, 1.99, 25.13], [1.95, 8.26, 24.92], [6.86, 8.32, 25.8], [8.72, 1.89, 25.6], [10.19, 9.0, 25.89], [7.8, 10.24, 26.27], [6.56, 5.44, 25.84], [9.64, 5.23, 25.88], [1.18, 8.36, 26.69], [1.43, 6.6, 26.94], [6.1, 5.77, 46.76], [6.53, 7.59, 46.25], [7.51, 8.88, 47.14], [8.39, 3.98, 45.91], [6.72, 0.56, 45.64], [5.24, 8.61, 45.37], [5.79, 3.07, 45.31], [6.8, 4.8, 45.11], [7.47, 6.7, 44.78], [8.81, 1.59, 44.29], [4.16, 3.51, 44.26], [5.19, 5.2, 44.03], [5.84, 0.26, 43.25], [4.2, 7.44, 43.2], [7.78, 4.3, 43.4], [8.42, 9.81, 42.68], [9.43, 1.04, 42.46], [4.8, 2.92, 42.44], [6.2, 8.35, 41.7], [6.81, 10.23, 41.59], [7.82, 1.45, 41.38], [8.44, 6.92, 40.75], [6.81, 3.74, 40.76], [5.19, 0.56, 40.77], [5.81, 6.03, 40.14], [6.82, 7.72, 39.92], [7.44, 9.6, 39.82], [8.81, 4.58, 39.18], [4.19, 6.47, 39.08], [5.2, 8.15, 38.87], [5.82, 3.16, 38.23], [4.2, 10.45, 38.24], [7.81, 7.27, 38.25], [8.43, 2.27, 37.62], [9.44, 3.96, 37.4], [4.82, 5.84, 37.3], [6.2, 0.82, 36.66], [6.81, 2.7, 36.56], [7.82, 4.39, 36.35], [8.44, 9.87, 35.71], [6.81, 6.69, 35.72], [5.19, 3.51, 35.73], [5.81, 8.98, 35.1], [6.82, 0.2, 34.88], [7.44, 2.08, 34.78], [8.81, 7.53, 34.15], [4.19, 9.41, 34.04], [5.2, 0.63, 33.83], [5.82, 6.11, 33.19], [4.2, 2.92, 33.2], [7.81, 10.21, 33.22], [8.43, 5.23, 32.57], [9.45, 6.92, 32.38], [4.79, 8.78, 32.26], [6.17, 3.8, 31.57], [6.82, 5.66, 31.52], [7.84, 7.34, 31.29], [8.44, 2.39, 30.71], [6.52, 9.42, 30.42], [5.21, 6.5, 30.69], [5.9, 1.46, 30.0], [6.85, 3.16, 29.8], [7.43, 5.05, 29.72], [8.68, 10.37, 29.29], [4.25, 1.84, 28.97], [5.2, 3.57, 28.74], [5.33, 8.36, 27.75], [4.13, 5.9, 28.22], [7.89, 2.64, 28.19], [8.09, 7.98, 27.6], [9.21, 9.57, 27.54], [4.8, 1.15, 27.12], [0.86, 5.77, 46.76], [1.3, 7.59, 46.25], [2.28, 8.88, 47.14], [3.15, 3.98, 45.91], [1.48, 0.56, 45.64], [0.01, 8.61, 45.37], [0.56, 3.07, 45.31], [1.57, 4.8, 45.11], [2.23, 6.7, 44.78], [3.57, 1.59, 44.29], [9.39, 3.51, 44.26], [10.42, 5.2, 44.03], [0.6, 0.26, 43.25], [9.44, 7.44, 43.2], [2.54, 4.3, 43.4], [3.19, 9.81, 42.68], [4.2, 1.04, 42.46], [10.03, 2.92, 42.44], [0.97, 8.35, 41.7], [1.58, 10.23, 41.59], [2.58, 1.45, 41.38], [3.21, 6.92, 40.75], [1.58, 3.74, 40.76], [10.42, 0.56, 40.77], [0.58, 6.03, 40.14], [1.59, 7.72, 39.92], [2.2, 9.6, 39.82], [3.58, 4.58, 39.18], [9.43, 6.47, 39.08], [10.43, 8.15, 38.87], [0.59, 3.16, 38.23], [9.43, 10.45, 38.24], [2.57, 7.27, 38.25], [3.2, 2.27, 37.62], [4.21, 3.96, 37.4], [10.05, 5.84, 37.3], [0.96, 0.82, 36.66], [1.58, 2.7, 36.56], [2.58, 4.39, 36.35], [3.21, 9.87, 35.71], [1.58, 6.69, 35.72], [10.42, 3.51, 35.73], [0.58, 8.98, 35.1], [1.59, 0.2, 34.88], [2.2, 2.08, 34.78], [3.58, 7.53, 34.15], [9.43, 9.41, 34.04], [10.43, 0.63, 33.83], [0.59, 6.11, 33.19], [9.43, 2.92, 33.2], [2.57, 10.21, 33.22], [3.2, 5.21, 32.62], [4.2, 6.89, 32.38], [10.11, 8.77, 32.29], [1.02, 3.7, 31.65], [1.59, 5.59, 31.55], [2.61, 7.27, 31.26], [3.25, 2.23, 30.67], [1.63, 9.58, 30.64], [10.47, 6.43, 30.75], [0.58, 1.37, 30.16], [1.62, 3.04, 29.85], [2.22, 4.95, 29.77], [3.93, 10.34, 29.19], [9.42, 1.77, 29.12], [10.45, 3.45, 28.84], [0.26, 8.59, 28.34], [9.58, 5.92, 28.41], [2.61, 2.57, 28.2], [2.36, 9.53, 27.27], [4.21, 9.81, 27.28], [9.98, 0.95, 27.39]], "largest_force_eV_per_A": 0.064}, "notes_on_the_results": {"warnings": ["Bi₄Ge₃O₁₂'s bare levels, and so the dipole, are those of its partly filled plane, and may be far from a real surface's. So may the line-up, where the crystals hardly bond.", "The joined cell has rearranged, moving an atom of O in Bi₄Ge₃O₁₂ by 2.9 Å and an atom of O in BaSb₂O₆ by 1.6 Å, and another search could end elsewhere.", "Alone, the slab of Bi₄Ge₃O₁₂ has rearranged, moving an atom of O by 1.4 Å. Its bare levels are that slab's, and the work is measured against it."]}, "run_times": ["structure search with the learned potential PET-MAD and D3 (277 atoms): 1,024 s on 16 vCPUs (AMD EPYC).", "r²SCAN+rVV10 potentials and edges of a bulk crystal in our DFT code, 2 runs (9 to 38 atoms): 5 to 28 s each on 16 vCPUs (AMD EPYC).", "HSE06 band edges of a bulk crystal in our DFT code (38 atoms): 45 s on 60 vCPUs (AMD EPYC).", "HSE06 band edges of a bulk crystal in our DFT code (9 atoms): 8 s on 16 vCPUs (AMD EPYC).", "r²SCAN+rVV10 relaxation of a slab in our DFT code, 3 runs (133 to 277 atoms): 280 to 1,164 s each on 16 vCPUs (Intel Xeon).", "r²SCAN+rVV10 single point of a slab in our DFT code, 3 runs (133 to 277 atoms): 113 to 454 s each on 16 vCPUs (Intel Xeon)."]}